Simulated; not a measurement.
{"formula": "RbSbO(OH)4", "space_group": "P-1", "property": "band gap", "method": {"name": "HSE06, without phonons or spin–orbit coupling, but for the values that name the coupling", "program": "dft", "known_error": "In our tests on crystals other than halides to which it gave 4 to 6 eV, HSE06 missed 14 measured band gaps by 0.4 eV on average, nearly always too narrow, and 28 edges of absorption by as much, either way."}, "notes": ["The change that spin–orbit coupling makes to the gap is from HSE06 made self-consistent with it.", "Coordinates of k are in the reciprocal axes of the conventional cell."], "values": {"band_gap_eV": 5.41, "gap_type": "indirect, but nearly direct", "valence_top_at": "zone-boundary point k = (0, 0.5, 0)", "conduction_bottom_at": "Γ", "least_direct_gap_eV": 5.43, "least_direct_gap_at": "Γ", "band_gap_with_spin_orbit_eV": 5.41, "least_direct_gap_with_spin_orbit_eV": 5.43}, "structure": {"cell": {"a": 6.266, "b": 6.4, "c": 7.376, "alpha": 93.31, "beta": 108.87, "gamma": 112.21}, "sites": [["Rb", "2i", 0.1762, 0.0269, 0.2841], ["Sb", "2i", 0.4651, 0.6447, 0.1489], ["O", "2i", 0.2217, 0.5769, 0.2788], ["O", "2i", 0.2431, 0.7418, 0.9459], ["O", "2i", 0.3053, 0.3227, 0.993], ["O", "2i", 0.3211, 0.4416, 0.6258], ["O", "2i", 0.3498, 0.034, 0.7058], ["H", "2i", 0.0759, 0.6171, 0.8761], ["H", "2i", 0.2425, 0.5178, 0.6812], ["H", "2i", 0.278, 0.5309, 0.4045], ["H", "2i", 0.3252, 0.9295, 0.7978]], "relaxed_in": "r²SCAN", "starting_structure": "a guess, made by putting other elements into another crystal's structure, and relaxing or resizing it with learned potentials"}, "ground_state": {"method": "r²SCAN", "program": "dft", "energy_above_hull_meV_per_atom": 0, "band_gap_eV": 4.25, "band_gap_with_spin_orbit_eV": 4.25, "magnetic_order": "none"}, "run_times": {"this_property": ["HSE06 single point with band energies, 2 runs (22 atoms): 10 s (18 k-points, bands at 2 k-points) and 12 s (3×3×3 k-mesh, bands at 9 k-points) on 16 vCPUs (AMD EPYC).", "HSE06+SOC single point with band energies (22 atoms, 18 k-points, bands at 2 k-points): 56 s on 16 vCPUs (AMD EPYC).", "Together these used 21 vCPU-minutes."]}}